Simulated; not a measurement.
{"formula": "La2MnRh3Ge4", "space_group": "P-4m2", "property": "altermagnetism and spin splitting", "method": {"name": "r²SCAN", "program": "dft", "known_error": "Its classing of a given order agreed with a second analysis for all 137 antiferromagnets in our tests, so it is as sure as the calculated order and structure."}, "notes": ["In the calculated order, spins are opposed in half of the Mn–Mn pairs at 4.18 Å and in all at 5.91 Å. The real crystal's pattern can be another.", "The remaining notes are on the crystal's structure and ground state.", "r²SCAN can give a metal moments that are too large, or that the real one lacks, and can choose the wrong order."], "caution": "The crystal's structure or ground state is in some doubt; see the notes after the results.", "values": {"is_altermagnet": false, "largest_spin_moment_within_a_sphere_μB": 3.61}, "structure": {"cell": {"a": 4.182, "c": 10.756}, "sites": [["La", "2g", 0, 0.5, 0.252], ["Mn", "1a", 0, 0, 0], ["Rh", "1b", 0.5, 0.5, 0], ["Rh", "1c", 0.5, 0.5, 0.5], ["Rh", "1d", 0, 0, 0.5], ["Ge", "2g", 0, 0.5, 0.621], ["Ge", "2g", 0, 0.5, 0.87]], "relaxed_in": "r²SCAN", "starting_structure": "a guess, made by putting other elements into another crystal's structure, and relaxing or resizing it with learned potentials"}, "ground_state": {"method": "r²SCAN", "program": "dft", "energy_above_hull_meV_per_atom": 4, "magnetic_order": "antiferromagnetic"}, "notes_on_the_results": {"notes": ["It isn't an altermagnet, since a translation takes one spin's atoms to the other's, which makes the two spins' bands the same at every k-point. None of the orders that were searched is one.", "The remaining notes are on the crystal's structure and ground state.", "In its magnetic order, a distortion shifts atoms by up to 0.01 Å, which is averaged out in the structure that is given."]}}